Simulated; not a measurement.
{"property": "segregation of a dopant, solute or vacancy to a planar fault", "host": "Ag", "host_structure": "fcc", "fault": "top of the slip by 1/6[1 1 -2] on (1 1 1)", "guest": "Sn on a site of Ag", "series": ["Guests on sites of Ag at the top of the slip by 1/6[1 1 -2] on (1 1 1) in fcc Ag"], "definition": "A segregation energy is that of the cell with the guest at a site, less that with it at the reference, 10.7 Å from the fault's middle. A negative one means that the fault binds the guest. The crystal has slipped by 0.52 of the vector, where its energy is highest, so a negative one lowers the barrier to slip.", "method": "r²SCAN, with plane waves and PAW, in a fixed periodic cell of 108 sites, in which the faults lie 21 Å apart and the guest 10.1 Å from its images. The learned potential PET-MAD, which knows no charge, relaxed 15 starts, with the guest or its neighbours pushed off each site. r²SCAN relaxed every atom, from each ideal site, keeping each start's symmetry, with each atomic plane's centre held sideways. The plane waves faded out smoothly about a cutoff of 420 eV, with Gaussian smearing of 0.2 eV, and energies are taken to zero width. It was relaxed on 4×4×1 k-points, and its energy is on 6×6×2. The DFT code's search for lower electronic states ran on each final structure, on the coarser mesh, and included magnetic ones. PBEsol and RPBE repeated the main sites as single points on r²SCAN's structures, at 330 and 330 eV. The structures were scaled by 0.988 for PBEsol and 1.026 for RPBE, which brings the pure host to that functional's own volume. There is no spin–orbit coupling, and no vibration or temperature. Neighbours are listed out to 3.54 Å, or to 1.22 times the nearest one's distance if that is more.", "known_errors": "These segregation energies haven't been checked against measurements. Wider or longer cells, or denser k-meshes, moved the energies of ten substitutional solutes in nonmagnetic elemental metals by 0.005 eV (5%) on average, and at most by 0.02. Larger cells weren't tried in compounds. A search with three times the starts and no symmetry changed one of 13 cases drawn at random, none of them an interstitial, by over 0.01 eV. That was Ni in TiN, by 0.06, which can leave its site in several directions. A metal's expansion is an estimate, corrected by the finer mesh's stress and a guessed stiffness, and can differ by 0.05 Å from its relaxed structure's.", "segregation_energy_on_the_site_nearest_the_fault's_middle_eV": {"r2SCAN": -0.044, "PBEsol": -0.065, "RPBE": -0.035}, "agreement": "The methods agree on the sign. They span 0.03, or 62% of their mean size.", "sites": [{"height_ang": -1.22, "segregation_energy_eV": {"r2SCAN": -0.044, "PBEsol": -0.065, "RPBE": -0.035}, "r2SCAN": {"without_the_guest": {"neighbours_ang": "2 Ag at 2.839, 9 Ag at 2.904, 1 Ag at 3.479, 1 Ag at 3.527", "bader_charge_e": 0.0}, "neighbours_ang": "2 Ag at 2.875, 2 Ag at 2.924, 2 Ag at 2.939, 3 Ag at 2.945, 2 Ag at 2.954, 1 Ag at 3.498", "move_off_the_site_ang": 0.01, "bader_charge_e": 0.3, "segregation_on_the_coarser_mesh_eV": -0.06}}, {"height_ang": -3.59, "segregation_energy_eV": {"r2SCAN": 0.001, "PBEsol": -0.01, "RPBE": 0.002}, "r2SCAN": {"without_the_guest": {"neighbours_ang": "12 Ag at 2.903", "bader_charge_e": 0.0}, "neighbours_ang": "6 Ag at 2.933, 6 Ag at 2.946", "move_off_the_site_ang": 0.01, "bader_charge_e": 0.31, "segregation_on_the_coarser_mesh_eV": 0.004}}, {"height_ang": -5.96, "segregation_energy_eV": {"r2SCAN": 0.004}, "r2SCAN": {"without_the_guest": {"neighbours_ang": "12 Ag at 2.903", "bader_charge_e": 0.0}, "neighbours_ang": "6 Ag at 2.933, 6 Ag at 2.945", "move_off_the_site_ang": 0.0, "bader_charge_e": 0.3, "segregation_on_the_coarser_mesh_eV": 0.013}}, {"height_ang": -8.33, "segregation_energy_eV": {"r2SCAN": 0.002}, "r2SCAN": {"without_the_guest": {"neighbours_ang": "12 Ag at 2.903", "bader_charge_e": 0.0}, "neighbours_ang": "6 Ag at 2.933, 6 Ag at 2.944", "move_off_the_site_ang": 0.0, "bader_charge_e": 0.3, "segregation_on_the_coarser_mesh_eV": 0.006}}, {"height_ang": -10.7, "role": "the reference", "stands_at_eV": 0.0, "r2SCAN": {"without_the_guest": {"neighbours_ang": "12 Ag at 2.903", "bader_charge_e": 0.0}, "neighbours_ang": "6 Ag at 2.933, 6 Ag at 2.945", "move_off_the_site_ang": 0.0, "bader_charge_e": 0.3}}], "change_in_the_fault's_energy_for_each_percent_of_those_sites_mJ_per_m2": {"about": "It's an estimate for dilute guests spread at random, with no segregation. One part sums the energies on the 6 atomic planes of Ag nearest the fault, and is uncertain by about 0.7, from the reference alone. The other is from the fault's own stress, as each per cent changes the lattice by +0.112%, taken as alike along all axes.", "r2SCAN": -0.9, "its_parts": {"from_the_sites": -1.7, "from_the_lattice": 0.8}}, "relaxation_volume_at_the_reference_from_the_cell's_pressure_r2SCAN_ang3": 5.8, "clean_fault_r2SCAN": {"energy_mJ_per_m2": 103, "expansion_along_the_normal_ang": 0.07, "volume_for_each_site_ang3": 17.36}, "perfect_crystal_r2SCAN": {"space_group": "Fm-3m (225)", "unstrained_cell_to_which_the_indices_refer": {"a_ang": 4.105, "b_ang": 4.105, "c_ang": 4.105, "alpha": 90.0, "beta": 90.0, "gamma": 90.0}, "bulk_modulus_at_fixed_shape_and_sites_GPa": 103}, "structures_r2SCAN": {"about": "The atoms are those nearest the guest, in Å from it, with z along the fault's normal.", "cell_ang": [[8.708, -5.028, 0.0], [0.0, 10.055, 0.0], [0.755, 0.436, 21.407]], "at_a_height_of_-1.22_ang": ["Sn 0.000 0.000 0.000", "Ag 0.765 -1.250 2.473", "Ag -0.700 1.287 2.473", "Ag 1.468 -2.529 -0.009", "Ag -1.456 2.536 -0.009", "Ag -1.476 -2.542 -0.014", "Ag -2.939 -0.007 -0.014", "Ag 1.478 2.546 -0.013", "Ag 2.944 0.007 -0.013", "Ag -1.463 -0.844 -2.416", "Ag 1.472 -0.843 -2.419", "Ag 0.006 1.696 -2.419", "Ag -2.160 -1.247 2.453", "Ag 2.228 1.286 2.454", "Ag 0.003 -3.355 -2.398", "Ag -2.904 1.680 -2.398", "Ag 2.911 1.681 -2.400", "Ag -0.696 -3.758 2.436", "Ag -3.602 1.276 2.436", "Ag 3.666 -1.238 2.440", "Ag 0.761 3.794 2.440", "Ag -0.696 -0.402 4.820", "Ag 2.210 -3.753 2.440", "Ag -2.145 3.790 2.440", "Ag 0.005 -5.023 -0.011", "Ag -4.348 2.516 -0.011", "Ag -4.353 -2.513 -0.017", "Ag 2.909 -3.352 -2.390", "Ag -1.449 4.195 -2.390", "Ag -4.358 -0.838 -2.396"], "at_the_reference": ["Sn 0.000 0.000 0.000", "Ag 1.467 2.540 0.001", "Ag 2.933 0.000 0.001", "Ag -1.467 -2.540 -0.001", "Ag 1.466 -2.540 0.000", "Ag -2.933 0.000 -0.001", "Ag -1.466 2.540 0.000", "Ag 1.467 0.847 2.408", "Ag -1.467 -0.847 -2.408", "Ag 0.000 -1.695 2.408", "Ag 1.468 -0.847 -2.408", "Ag -1.468 0.847 2.408", "Ag 0.000 1.695 -2.408", "Ag 2.909 1.679 -2.386", "Ag -2.909 -1.679 2.386", "Ag 0.000 -3.359 -2.386", "Ag 2.909 -1.680 2.386", "Ag -2.909 1.680 -2.386", "Ag 0.000 3.359 2.386", "Ag 4.354 2.514 0.000", "Ag 0.000 5.028 0.000", "Ag -4.354 2.514 0.000", "Ag 2.906 3.355 2.379", "Ag -4.358 -0.839 -2.379", "Ag 4.358 0.839 2.379", "Ag -2.906 -3.355 -2.379", "Ag 1.453 -4.194 2.379", "Ag 2.906 -3.355 -2.379", "Ag -2.906 3.355 2.379", "Ag -1.453 4.194 -2.379"]}, "run_times": ["r²SCAN relaxation of the perfect crystal, in the DFT code (1 atoms): 11 s on 8 vCPUs (AMD EPYC).", "r²SCAN single points of the perfect crystal, in the DFT code (9 atoms): 43 s on 8 vCPUs (AMD EPYC).", "r²SCAN relaxations and single points along a slip, in the DFT code, 2 runs (9 atoms): 97 to 761 s each on 16 vCPUs (AMD EPYC).", "a search of a guest's sites and forms on the learned potential PET-MAD (108 atoms): 55 s on 16 vCPUs (AMD EPYC).", "r²SCAN runs of the wide cell without a guest, in the DFT code, 2 runs (108 atoms): 168 to 490 s each on 16 vCPUs (AMD EPYC, Intel Xeon).", "r²SCAN relaxation and single point of a guest at one site, in the DFT code, 5 runs (108 atoms): 1,053 to 1,400 s each on 16 vCPUs (AMD EPYC, Intel Xeon).", "PBEsol search for the perfect crystal's volume, in the DFT code (1 atoms): 5 s on 8 vCPUs (AMD EPYC).", "PBEsol single points on r²SCAN's structures, in the DFT code, 3 runs (108 atoms): 362 to 440 s each on 16 vCPUs (AMD EPYC 9755).", "RPBE search for the perfect crystal's volume, in the DFT code (1 atoms): 6 s on 8 vCPUs (AMD EPYC).", "RPBE single points on r²SCAN's structures, in the DFT code, 3 runs (108 atoms): 472 to 654 s each on 16 vCPUs (AMD EPYC 9755)."]}